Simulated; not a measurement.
{"series": "Wet etching by HO₂⁻, as an oxidant, with 3 further water molecules: Si–H, with SiH₃ or OSiH₃ on the centre", "what_changes": "the number of OSiH₃ groups on the centre", "about": "These values are gathered from the members' own records, and the series may have further members that aren't given here. A pair of members is compared in the methods that have both. The methods disagree on it if two put it in opposite orders, each by more than any stated margin, and it's otherwise too close to tell if one is within that margin. Signs are counted likewise. A percentage is null where the mean size is within the margin. Agreement between methods doesn't show that they're right.", "quantities": [{"quantity": "the free-energy barrier at 25 °C, in kJ/mol, as the largest rise from the separate reactants, their complex or an intermediate", "methods_and_checks": ["Each cluster is a free molecule, whose name gives the bond that breaks after a dash, or as atoms 1 and 2 of its SMILES, and one step's rate isn't a film's etch rate. The functionals' values are def2-TZVPD single points by PySCF 2.15.1, in SMD water unless another continuum is named, on B3LYP-D4's structures, which a learned potential proposed, and with B3LYP-D4's vibrations. Any CCSD(T) is Psi4 1.11's DLPNO, with MP2's correction to the basis limit and ωB97M-V's solvation. The separate reactants are the cluster alone, and the etchant with its waters, each at 1 mol/L but for water, which is pure. Every method's barrier is along the path whose top is the lowest found by ωB97M-V, though it may start from a minimum beside that path, and every method's highest free energy is on that same path, which needn't be the lowest by the other methods. These calculations missed their check against measurements. ωB97M-V's barriers are 13 kJ/mol (17%) off on average for molecules in water, and order 49 of 53 clearly different pairs rightly, but its differences are about as far off as the measured ones are large. Against films' etch rates it's 27 kJ/mol (30%) off for Si, Ge and their compounds, and 44 (54%) too low for metals' oxides. It orders only 24 of 35 clear pairs of films rightly, and wrongly makes nitride faster than silica in dilute HF, and Ge slower than Si in H₂O₂.", "In our oxidations by peroxides, ωB97M-V is on average 14 kJ/mol (about 12% of the barrier) above CCSD(T) at 100 highest saddles whose O–O is over 1.7 Å, by up to 49, but on average level with it at 292 shorter ones. So a barrier with a long O–O is probably too high, and its choice between two mechanisms with unlike O–O lengths is unreliable.", "The products' complex is the lowest oxidised form that was found, which may lie further steps beyond the last saddle."], "members": [{"member": "Si(SiH₃)₃–H", "note": "Oxidation in several steps.", "ωB97M-V": 104.4, "PBE0-D3(BJ)": 89.0, "r²SCAN-D4": 57.5, "LC-ωPBE-D3(BJ)": 131.0, "CCSD(T)": 91.8, "ωB97M-V in C-PCM": 97.8}, {"member": "Si(OSiH₃)(SiH₃)₂–H", "note": "Oxidation in several steps.", "ωB97M-V": 68.1, "PBE0-D3(BJ)": 56.1, "r²SCAN-D4": 34.7, "LC-ωPBE-D3(BJ)": 95.3, "ωB97M-V in C-PCM": 61.0}, {"member": "Si(OSiH₃)₂(SiH₃)–H", "note": "Oxidation in several steps.", "ωB97M-V": 61.8, "PBE0-D3(BJ)": 50.2, "r²SCAN-D4": 31.7, "LC-ωPBE-D3(BJ)": 88.4, "ωB97M-V in C-PCM": 61.0}, {"member": "Si(OSiH₃)₃–H", "note": "Oxidation in several steps.", "ωB97M-V": 78.3, "PBE0-D3(BJ)": 63.5, "r²SCAN-D4": 42.2, "LC-ωPBE-D3(BJ)": 103.3, "CCSD(T)": 67.7, "ωB97M-V in C-PCM": 75.3}], "agreement": {"margin": 4.0, "all methods": {"on_each_member's_sign": {"agree": 4, "disagree": 0}, "on_each_pair's_order": {"agree": 5, "disagree": 0, "too_close_to_tell": 1}}, "PBE0-D3(BJ) against ωB97M-V": {"on_each_member's_sign": {"agree": 4, "disagree": 0}, "on_each_pair's_order": {"agree": 6, "disagree": 0}, "mean_difference": -13.4, "mean_absolute_difference_as_percent_of_the_mean_size": 17.2, "mean_absolute_difference_in_changes_between_members_as_percent_of_their_mean_size": 10.3}, "r²SCAN-D4 against ωB97M-V": {"on_each_member's_sign": {"agree": 4, "disagree": 0}, "on_each_pair's_order": {"agree": 5, "disagree": 0, "too_close_to_tell": 1}, "mean_difference": -36.6, "mean_absolute_difference_as_percent_of_the_mean_size": 46.9, "mean_absolute_difference_in_changes_between_members_as_percent_of_their_mean_size": 38.5}, "LC-ωPBE-D3(BJ) against ωB97M-V": {"on_each_member's_sign": {"agree": 4, "disagree": 0}, "on_each_pair's_order": {"agree": 6, "disagree": 0}, "mean_difference": 26.4, "mean_absolute_difference_as_percent_of_the_mean_size": 33.7, "mean_absolute_difference_in_changes_between_members_as_percent_of_their_mean_size": 4.8}, "ωB97M-V in C-PCM against ωB97M-V": {"on_each_member's_sign": {"agree": 4, "disagree": 0}, "on_each_pair's_order": {"agree": 5, "disagree": 0, "too_close_to_tell": 1}, "mean_difference": -4.38, "mean_absolute_difference_as_percent_of_the_mean_size": 5.6, "mean_absolute_difference_in_changes_between_members_as_percent_of_their_mean_size": 16.3}, "CCSD(T) against ωB97M-V": {"on_each_member's_sign": {"agree": 2, "disagree": 0}, "on_each_pair's_order": {"agree": 1, "disagree": 0}, "mean_difference": -11.6, "mean_absolute_difference_as_percent_of_the_mean_size": 12.7, "mean_absolute_difference_in_changes_between_members_as_percent_of_their_mean_size": 7.7}}}, {"quantity": "the path's highest free energy above the separate reactants at 25 °C, in kJ/mol", "methods_and_checks": ["Each cluster is a free molecule, whose name gives the bond that breaks after a dash, or as atoms 1 and 2 of its SMILES, and one step's rate isn't a film's etch rate. The functionals' values are def2-TZVPD single points by PySCF 2.15.1, in SMD water unless another continuum is named, on B3LYP-D4's structures, which a learned potential proposed, and with B3LYP-D4's vibrations. Any CCSD(T) is Psi4 1.11's DLPNO, with MP2's correction to the basis limit and ωB97M-V's solvation. The separate reactants are the cluster alone, and the etchant with its waters, each at 1 mol/L but for water, which is pure. Every method's barrier is along the path whose top is the lowest found by ωB97M-V, though it may start from a minimum beside that path, and every method's highest free energy is on that same path, which needn't be the lowest by the other methods. These calculations missed their check against measurements. ωB97M-V's barriers are 13 kJ/mol (17%) off on average for molecules in water, and order 49 of 53 clearly different pairs rightly, but its differences are about as far off as the measured ones are large. Against films' etch rates it's 27 kJ/mol (30%) off for Si, Ge and their compounds, and 44 (54%) too low for metals' oxides. It orders only 24 of 35 clear pairs of films rightly, and wrongly makes nitride faster than silica in dilute HF, and Ge slower than Si in H₂O₂.", "In our oxidations by peroxides, ωB97M-V is on average 14 kJ/mol (about 12% of the barrier) above CCSD(T) at 100 highest saddles whose O–O is over 1.7 Å, by up to 49, but on average level with it at 292 shorter ones. So a barrier with a long O–O is probably too high, and its choice between two mechanisms with unlike O–O lengths is unreliable.", "The products' complex is the lowest oxidised form that was found, which may lie further steps beyond the last saddle."], "members": [{"member": "Si(SiH₃)₃–H", "ωB97M-V": 104.4, "PBE0-D3(BJ)": 89.0, "r²SCAN-D4": 57.5, "LC-ωPBE-D3(BJ)": 131.0, "CCSD(T)": 91.8, "ωB97M-V in C-PCM": 97.8}, {"member": "Si(OSiH₃)(SiH₃)₂–H", "ωB97M-V": 68.1, "PBE0-D3(BJ)": 56.1, "r²SCAN-D4": 34.7, "LC-ωPBE-D3(BJ)": 95.3, "ωB97M-V in C-PCM": 61.0}, {"member": "Si(OSiH₃)₂(SiH₃)–H", "ωB97M-V": 61.8, "PBE0-D3(BJ)": 50.2, "r²SCAN-D4": 31.7, "LC-ωPBE-D3(BJ)": 88.4, "ωB97M-V in C-PCM": 57.2}, {"member": "Si(OSiH₃)₃–H", "ωB97M-V": 78.3, "PBE0-D3(BJ)": 63.5, "r²SCAN-D4": 42.2, "LC-ωPBE-D3(BJ)": 103.3, "CCSD(T)": 67.7, "ωB97M-V in C-PCM": 75.3}], "agreement": {"margin": 4.0, "all methods": {"on_each_member's_sign": {"agree": 4, "disagree": 0}, "on_each_pair's_order": {"agree": 5, "disagree": 0, "too_close_to_tell": 1}}, "PBE0-D3(BJ) against ωB97M-V": {"on_each_member's_sign": {"agree": 4, "disagree": 0}, "on_each_pair's_order": {"agree": 6, "disagree": 0}, "mean_difference": -13.4, "mean_absolute_difference_as_percent_of_the_mean_size": 17.2, "mean_absolute_difference_in_changes_between_members_as_percent_of_their_mean_size": 10.3}, "r²SCAN-D4 against ωB97M-V": {"on_each_member's_sign": {"agree": 4, "disagree": 0}, "on_each_pair's_order": {"agree": 5, "disagree": 0, "too_close_to_tell": 1}, "mean_difference": -36.6, "mean_absolute_difference_as_percent_of_the_mean_size": 46.9, "mean_absolute_difference_in_changes_between_members_as_percent_of_their_mean_size": 38.5}, "LC-ωPBE-D3(BJ) against ωB97M-V": {"on_each_member's_sign": {"agree": 4, "disagree": 0}, "on_each_pair's_order": {"agree": 6, "disagree": 0}, "mean_difference": 26.4, "mean_absolute_difference_as_percent_of_the_mean_size": 33.7, "mean_absolute_difference_in_changes_between_members_as_percent_of_their_mean_size": 4.8}, "ωB97M-V in C-PCM against ωB97M-V": {"on_each_member's_sign": {"agree": 4, "disagree": 0}, "on_each_pair's_order": {"agree": 5, "disagree": 0, "too_close_to_tell": 1}, "mean_difference": -5.32, "mean_absolute_difference_as_percent_of_the_mean_size": 6.8, "mean_absolute_difference_in_changes_between_members_as_percent_of_their_mean_size": 10.4}, "CCSD(T) against ωB97M-V": {"on_each_member's_sign": {"agree": 2, "disagree": 0}, "on_each_pair's_order": {"agree": 1, "disagree": 0}, "mean_difference": -11.6, "mean_absolute_difference_as_percent_of_the_mean_size": 12.7, "mean_absolute_difference_in_changes_between_members_as_percent_of_their_mean_size": 7.7}}}]}